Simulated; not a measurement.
{"formula": "Zr2CO", "space_group": "R-3m", "property": "plasma frequency and Fermi velocity", "method": {"name": "r²SCAN", "program": "Our DFT code and BoltzTraP2 26.3.1", "known_error": "In our tests on 28 metals, its plasma frequencies missed the measured ones by 13% in the median and were mostly too high, most of all in the magnets Fe and FeSn, at 1.7 and 2.6 times the measured."}, "notes": ["BoltzTraP2 interpolated the bands from 1030 irreducible k-points. The sums over the Fermi surface are at 300 K, without spin–orbit coupling. The plasma frequency is Drude's, unscreened. All electrons are taken to have one mean free path λ, which isn't calculated. Correlations that make electrons heavier are left out."], "caution": "The crystal's structure or ground state is in some doubt; see the notes after the results.", "values": {"plasma_frequency_eV": 5.83, "rms_fermi_velocity_1e5_m_per_s": 7.93, "resistivity_times_mean_free_path_1e-16_ohm_m2": 12.4, "lowest_plasma_frequency_eV": 3.51, "highest_plasma_frequency_eV": 6.69, "resistivity_times_mean_free_path_along_best_axis_1e-16_ohm_m2": 9.6, "resistivity_times_mean_free_path_along_worst_axis_1e-16_ohm_m2": 29.2}, "structure": {"cell": {"a": 3.281, "c": 16.289}, "sites": [["Zr", "6c", 0, 0, 0.2568], ["C", "3a", 0, 0, 0], ["O", "3b", 0, 0, 0.5]], "relaxed_in": "r²SCAN", "starting_structure": "a guess, made by putting other elements into another crystal's structure, and relaxing or resizing it with learned potentials"}, "ground_state": {"method": "r²SCAN", "program": "our DFT code", "energy_above_hull_meV_per_atom": 27, "magnetic_order": "none"}, "repeats": [{"of": "a sum over the Fermi surface", "report": ["Fermi surface at 300 K, on the structure that our DFT code relaxed, by BoltzTraP2 on VASP's bands in r²SCAN without spin–orbit coupling.", "The plasma frequency is 6.69 eV in the ab plane and 3.51 along c, with a root mean square of 5.83. The root-mean-square velocity is 7.94 × 10⁵ m/s. On its own k-mesh and at 300 K, this sum has 0.26 states per eV and atom at the Fermi level.", "With one mean free path for all electrons, the resistivity times that path is 9.60 × 10⁻¹⁶ Ω m² in the ab plane and 29.1 along c, with a harmonic mean of 12.4.", "Each run chooses its own uniform k-mesh, which here has 10,976 points, so part of any difference from another run may be the mesh's."], "run_times": {"this_calculation": ["BoltzTraP2, band interpolation and Boltzmann transport, 3 runs (4 atoms, 3 bands): from 8 s (144 irreducible k-points) to 11 s (1,030 irreducible k-points) on 4 vCPUs (AMD EPYC), summing to 28 s."]}}], "notes_on_the_results": {"notes": ["The plasma frequency is 6.69 eV in the ab plane and 3.51 along c, with a root mean square of 5.83. On their own k-mesh, these sums have 0.26 states per eV and atom at the Fermi level.", "The resistivity times λ is 9.60 × 10⁻¹⁶ Ω m² in the ab plane and 29.2 along c, with a harmonic mean of 12.4.", "The remaining notes are on the crystal's structure and ground state.", "Learned potentials relaxed some other structures of this formula and put them higher, and DFT didn't calculate them, so one may still be lower."]}, "run_times": {"this_property": ["Our DFT code, r²SCAN single point with band energies, 5 runs (4 atoms, 864 k-points): from 7 s (bands at 144 k-points) to 14 s (bands at 1,030 k-points) on 4 vCPUs (AMD EPYC), summing to 46 s.", "BoltzTraP2, band interpolation and Boltzmann transport, 3 runs (4 atoms, 3 bands): from 8 s (144 irreducible k-points) to 10 s (1,030 irreducible k-points) on 4 vCPUs (AMD EPYC), summing to 26 s.", "Together these used 4.8 vCPU-minutes."]}}